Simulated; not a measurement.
{"property": "ideal tensile strength", "host": "NbSi2", "host_structure": "C40", "load": "tension along [2 -1 -1 0]", "series": ["Ideal strengths of C40 NbSi2", "The ideal strength of C40 crystals in tension along [2 -1 -1 0]"], "definition": "The crystal is stretched along [2 -1 -1 0], which is z, with its atoms and the other five stresses relaxed. The x axis is along [0 0 0 1]. The ideal strength is the first peak of the true stress against the engineering strain, along a path that keeps the cell's periodicity and the symmetry that the load leaves. It is an upper bound for a crystal with no defects, and real ones usually fail far below it.", "method": "r²SCAN, PBEsol and RPBE each relaxed the crystal and followed its own path, in VASP 6.6.1 (a patched build), in a cell of 9 atoms with 972 k-points and Methfessel–Paxton smearing of 0.2 eV. All values are from plane waves to 600 eV and the PAW datasets Nb_sv_GW and Si. Stresses were corrected for the basis's Pulay stress. An optimiser of ours relaxed whatever the load's symmetry leaves free, until what was left should change the stress by about 1% or 0.02 GPa, though a point, even the peak, can be some 6% high where the crystal is about to give way. The highest point was then nudged, within that symmetry, and relaxed again more tightly. A fall of under 2% or 0.12 GPa isn't counted as a peak. The peak is the highest calculated point, so its strain can be off by half a step, and its stress can be about 2% low. The runs had no spin, and at the highest stress a start from parallel moments found no lower state. r²SCAN's path was tested near its highest stress, and further back if it was unstable there. The test took the phonons by finite displacements (Phonopy), at the 2 wavevectors of a supercell of 18 atoms with 192 k-points, and long waves in every direction from the elastic constants under that stress. It misses instabilities at other wavevectors, and any that has healed by that strain. Wavevectors are in the conventional cell's reciprocal vectors. There is no spin–orbit coupling, zero-point motion or temperature.", "known_errors": "On the cases calculated so far, the main method missed its check against published measurements, most of them taken from abstracts or at second hand: the limit in tension should be at least the strength of the best whiskers, nanowires and sheets, and was 2.4 times that at the median of 31 axes. But it was over 10% below in 5, mostly fcc metals along [1 1 0], whose measurements are themselves doubtful. Over all, the order was right in 84% of the pairs whose measurements differ by over 30%. In a sample of cases, a finer k-mesh with less smearing moved most peaks by under 1%, but several metals' by up to 7%. Where a curve pauses, the mesh can also decide whether that pause counts as the first peak, and so change the value severalfold. Single points in a second code, our DFT code, on the same structures gave most peak stresses within 2%, and all over 1 GPa within 6%. A metal's first slope is less certain than its peak. ", "peak_stress_GPa": {"r2SCAN": 29.0, "PBEsol": 30.2, "RPBE": 26.6}, "agreement": "The methods span 3.6 GPa, or 13% of their mean size.", "strain_at_the_peak_percent": {"r2SCAN": 17.5, "PBEsol": 20.0, "RPBE": 17.5}, "how_the_path_ends": {"r2SCAN, PBEsol and RPBE": "The stress passes through a smooth peak."}, "earlier_instability": "In r²SCAN no tested phonon or long wave is clearly unstable at a strain of 15.0%, where the stress is 98% of its highest.", "peak_stress_over_modulus_under_this_load_r2SCAN": 0.084, "unstrained_crystal": {"space_group": "P6_222 (180)", "conventional_cell_to_which_the_indices_refer": {"r2SCAN": {"a_ang": 4.795, "c_ang": 6.58, "gamma": 120.0}, "PBEsol": {"a_ang": 4.77, "c_ang": 6.575, "gamma": 120.0}, "RPBE": {"a_ang": 4.832, "c_ang": 6.639, "gamma": 120.0}}, "modulus_under_this_load_from_the_elastic_constants_r2SCAN_GPa": 343, "the_same_from_a_parabola_through_the_path's_first_three_points_r2SCAN_GPa": 343, "structure_r2SCAN": {"cell_ang": [[0.0, 0.0, 4.795], [0.0, -4.153, -2.398], [6.58, 0.0, 0.0]], "atoms_ang": ["Nb 3.290 0.000 2.398", "Nb 1.097 -2.077 -1.199", "Nb 5.483 -2.077 1.199", "Si 3.290 -1.315 0.000", "Si 1.097 -3.495 1.259", "Si 5.483 -3.495 -1.259", "Si 3.290 -2.838 2.398", "Si 1.097 -0.658 1.139", "Si 5.483 -0.658 3.657"]}}, "path_r2SCAN": {"columns": ["strain_percent", "stress_GPa", "energy_meV_per_atom", "volume_change_percent", "strain_along_x_percent", "strain_along_y_percent", "the_Si–Si_bond_that_stretches_most_ang"], "rows": ["0.0 | 0.01 | 0.0 | 0.0 | 0.0 | 0.0 | 2.84", "1.0 | 3.32 | 1.5 | 0.7 | -0.2 | -0.1 | 2.87", "2.5 | 7.89 | 9.2 | 1.8 | -0.4 | -0.3 | 2.914", "5.0 | 14.5 | 34.6 | 3.6 | -0.8 | -0.6 | 2.987", "7.5 | 19.7 | 72.9 | 5.4 | -1.1 | -0.9 | 3.063", "10.0 | 23.7 | 121.3 | 7.3 | -1.4 | -1.0 | 3.141", "12.5 | 26.5 | 177.0 | 9.1 | -1.8 | -1.3 | 3.226", "15.0 | 28.4 | 237.4 | 10.9 | -2.3 | -1.3 | 3.32", "17.5 | 29.0 | 300.1 | 12.5 | -2.8 | -1.5 | 3.426", "20.0 | 28.9 | 363.1 | 14.1 | -3.5 | -1.5 | 3.538", "22.5 | 27.9 | 424.3 | 15.7 | -4.3 | -1.3 | 3.652"]}, "tests_of_stability_r2SCAN": {"columns": ["strain_percent", "lowest_phonon", "stiffness_of_the_softest_long_wave_GPa"], "rows": ["15.0 | 1.75 THz at q = (0, 0, 0.5) | 35.0"]}, "path_PBEsol_strain_percent_and_stress_GPa": "0.0 0.0; 1.0 3.37; 2.5 7.98; 5.0 14.6; 7.5 19.9; 10.0 24.1; 12.5 27.2; 15.0 29.2; 17.5 30.2; 20.0 30.2; 22.5 29.5", "path_RPBE_strain_percent_and_stress_GPa": "0.0 0.0; 1.0 3.03; 2.5 7.21; 5.0 13.1; 7.5 17.9; 10.0 21.6; 12.5 24.2; 15.0 25.9; 17.5 26.6; 20.0 26.5; 22.5 25.6", "at_the_highest_stress_r2SCAN": {"space_group": "C222 (21)", "stresses_xx_yy_zz_yz_xz_xy_GPa_tension_positive": [-0.05, -0.01, 29.0, 0.0, 0.0, 0.0], "bonds_in_the_cell_with_their_lengths_unstrained_and_here_ang": ["2 Si–Si: 2.84 to 3.43", "4 Nb–Si: 2.84 to 3.31", "4 Nb–Si: 2.73 to 3.13", "2 Si–Si: 2.84 to 3.12", "4 Nb–Si: 2.73 to 2.99", "2 Si–Si: 2.63 to 2.77", "1 Si–Si: 2.63 to 2.74", "4 more sets", "6 Si–Si: 2.56 to 2.54", "4 Nb–Si: 2.73 to 2.69", "2 Nb–Si: 2.84 to 2.72"], "structure": {"cell_ang": [[0.0, 0.0, 5.635], [0.0, -4.092, -2.817], [6.394, 0.0, 0.0]], "atoms_ang": ["Nb 3.197 0.000 2.817", "Nb 1.110 -2.046 -1.409", "Nb 5.285 -2.046 1.409", "Si 3.197 -1.372 0.000", "Si 1.093 -3.450 1.588", "Si 5.302 -3.450 -1.588", "Si 3.197 -2.720 2.817", "Si 1.093 -0.643 1.229", "Si 5.302 -0.643 4.405"]}}, "run_times": ["r²SCAN relaxation of the crystal, in VASP (9 atoms): 661 s on 32 vCPUs (AMD EPYC).", "r²SCAN relaxations along the path, in VASP, 2 runs (9 atoms): 941 to 1,238 s each on 32 vCPUs (AMD EPYC, Intel Xeon).", "r²SCAN single point at the peak, and a trial of moments, in VASP (9 atoms): 349 s on 32 vCPUs (AMD EPYC).", "r²SCAN phonons and stiffness of the unstrained crystal, in VASP (36 atoms): 7,608 s on 32 vCPUs (AMD EPYC).", "r²SCAN phonons and stiffness of the strained crystal, in VASP (18 atoms): 6,910 s on 32 vCPUs (AMD EPYC).", "PBEsol relaxation of the crystal, in VASP (9 atoms): 106 s on 32 vCPUs (Intel Xeon).", "PBEsol relaxations along the path, in VASP (9 atoms): 875 s on 32 vCPUs (AMD EPYC).", "RPBE relaxation of the crystal, in VASP (9 atoms): 180 s on 32 vCPUs (AMD EPYC).", "RPBE relaxations along the path, in VASP (9 atoms): 1,127 s on 32 vCPUs (AMD EPYC)."]}